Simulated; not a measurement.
{"series": "Wet etching by OH⁻, with 3 further water molecules: Ge–GeH₃, with OH or F on the centre", "what_changes": "the number of F groups on the centre", "about": "These values are gathered from the members' own records, and the series may have further members that aren't given here. A pair of members is compared in the methods that have both. The methods disagree on it if two put it in opposite orders, each by more than any stated margin, and it's otherwise too close to tell if one is within that margin. Signs are counted likewise. A percentage is null where the mean size is within the margin. Agreement between methods doesn't show that they're right.", "quantities": [{"quantity": "the free-energy barrier at 25 °C, in kJ/mol, as the largest rise from the separate reactants, their complex or an intermediate", "methods_and_checks": ["Each cluster is a free molecule, whose name gives the bond that breaks after a dash, or as atoms 1 and 2 of its SMILES, and one step's rate isn't a film's etch rate. The functionals' values are def2-TZVPD single points by PySCF 2.15.1, in SMD water unless another continuum is named, on B3LYP-D4's structures, which a learned potential proposed, and with B3LYP-D4's vibrations. Any CCSD(T) is Psi4 1.11's DLPNO, with MP2's correction to the basis limit and ωB97M-V's solvation. The separate reactants are the cluster alone, and the etchant with its waters, each at 1 mol/L but for water, which is pure. Every method's barrier is along the path whose top is the lowest found by ωB97M-V, though it may start from a minimum beside that path, and every method's highest free energy is on that same path, which needn't be the lowest by the other methods. These calculations missed their check against measurements. ωB97M-V's barriers are 13 kJ/mol (17%) off on average for molecules in water, and order 49 of 53 clearly different pairs rightly, but its differences are about as far off as the measured ones are large. Against films' etch rates it's 27 kJ/mol (30%) off for Si, Ge and their compounds, and 44 (54%) too low for metals' oxides. It orders only 24 of 35 clear pairs of films rightly, and wrongly makes nitride faster than silica in dilute HF, and Ge slower than Si in H₂O₂.", "Water's own path also runs in such a bath, so a barrier above water's doesn't mean that this etchant slows the step."], "members": [{"member": "Ge(OH)₃–GeH₃", "note": "Associative.", "ωB97M-V": 77.4, "PBE0-D3(BJ)": 74.0, "r²SCAN-D4": 61.3, "LC-ωPBE-D3(BJ)": 88.3, "ωB97M-V in C-PCM": 59.7}, {"member": "Ge(OH)₂F–GeH₃", "note": "Associative.", "ωB97M-V": 89.7, "PBE0-D3(BJ)": 84.4, "r²SCAN-D4": 87.9, "LC-ωPBE-D3(BJ)": 102.0, "ωB97M-V in C-PCM": 87.4}, {"member": "Ge(OH)F₂–GeH₃", "note": "Associative.", "ωB97M-V": 128.5, "PBE0-D3(BJ)": 120.6, "r²SCAN-D4": 121.9, "LC-ωPBE-D3(BJ)": 139.0, "ωB97M-V in C-PCM": 123.3}, {"member": "GeF₃–GeH₃", "note": "Associative.", "ωB97M-V": 137.7, "PBE0-D3(BJ)": 134.0, "r²SCAN-D4": 125.2, "LC-ωPBE-D3(BJ)": 147.5, "ωB97M-V in C-PCM": 128.2}], "agreement": {"margin": 4.0, "all methods": {"on_each_member's_sign": {"agree": 4, "disagree": 0}, "on_each_pair's_order": {"agree": 5, "disagree": 0, "too_close_to_tell": 1}}, "PBE0-D3(BJ) against ωB97M-V": {"on_each_member's_sign": {"agree": 4, "disagree": 0}, "on_each_pair's_order": {"agree": 6, "disagree": 0}, "mean_difference": -5.07, "mean_absolute_difference_as_percent_of_the_mean_size": 4.7, "mean_absolute_difference_in_changes_between_members_as_percent_of_their_mean_size": 6.9}, "r²SCAN-D4 against ωB97M-V": {"on_each_member's_sign": {"agree": 4, "disagree": 0}, "on_each_pair's_order": {"agree": 5, "disagree": 0, "too_close_to_tell": 1}, "mean_difference": -9.25, "mean_absolute_difference_as_percent_of_the_mean_size": 8.5, "mean_absolute_difference_in_changes_between_members_as_percent_of_their_mean_size": 22.2}, "LC-ωPBE-D3(BJ) against ωB97M-V": {"on_each_member's_sign": {"agree": 4, "disagree": 0}, "on_each_pair's_order": {"agree": 6, "disagree": 0}, "mean_difference": 10.9, "mean_absolute_difference_as_percent_of_the_mean_size": 10.0, "mean_absolute_difference_in_changes_between_members_as_percent_of_their_mean_size": 3.6}, "ωB97M-V in C-PCM against ωB97M-V": {"on_each_member's_sign": {"agree": 4, "disagree": 0}, "on_each_pair's_order": {"agree": 6, "disagree": 0}, "mean_difference": -8.68, "mean_absolute_difference_as_percent_of_the_mean_size": 8.0, "mean_absolute_difference_in_changes_between_members_as_percent_of_their_mean_size": 23.0}}}, {"quantity": "the path's highest free energy above the separate reactants at 25 °C, in kJ/mol", "methods_and_checks": ["Each cluster is a free molecule, whose name gives the bond that breaks after a dash, or as atoms 1 and 2 of its SMILES, and one step's rate isn't a film's etch rate. The functionals' values are def2-TZVPD single points by PySCF 2.15.1, in SMD water unless another continuum is named, on B3LYP-D4's structures, which a learned potential proposed, and with B3LYP-D4's vibrations. Any CCSD(T) is Psi4 1.11's DLPNO, with MP2's correction to the basis limit and ωB97M-V's solvation. The separate reactants are the cluster alone, and the etchant with its waters, each at 1 mol/L but for water, which is pure. Every method's barrier is along the path whose top is the lowest found by ωB97M-V, though it may start from a minimum beside that path, and every method's highest free energy is on that same path, which needn't be the lowest by the other methods. These calculations missed their check against measurements. ωB97M-V's barriers are 13 kJ/mol (17%) off on average for molecules in water, and order 49 of 53 clearly different pairs rightly, but its differences are about as far off as the measured ones are large. Against films' etch rates it's 27 kJ/mol (30%) off for Si, Ge and their compounds, and 44 (54%) too low for metals' oxides. It orders only 24 of 35 clear pairs of films rightly, and wrongly makes nitride faster than silica in dilute HF, and Ge slower than Si in H₂O₂.", "Water's own path also runs in such a bath, so a barrier above water's doesn't mean that this etchant slows the step."], "members": [{"member": "Ge(OH)₃–GeH₃", "ωB97M-V": 77.4, "PBE0-D3(BJ)": 74.0, "r²SCAN-D4": 61.3, "LC-ωPBE-D3(BJ)": 88.3, "ωB97M-V in C-PCM": 59.7}, {"member": "Ge(OH)₂F–GeH₃", "ωB97M-V": 72.1, "PBE0-D3(BJ)": 72.8, "r²SCAN-D4": 67.9, "LC-ωPBE-D3(BJ)": 91.4, "ωB97M-V in C-PCM": 51.3}, {"member": "Ge(OH)F₂–GeH₃", "ωB97M-V": 81.2, "PBE0-D3(BJ)": 80.8, "r²SCAN-D4": 73.0, "LC-ωPBE-D3(BJ)": 97.8, "ωB97M-V in C-PCM": 58.3}, {"member": "GeF₃–GeH₃", "ωB97M-V": 75.2, "PBE0-D3(BJ)": 78.9, "r²SCAN-D4": 60.1, "LC-ωPBE-D3(BJ)": 90.1, "ωB97M-V in C-PCM": 48.6}], "agreement": {"margin": 4.0, "all methods": {"on_each_member's_sign": {"agree": 4, "disagree": 0}, "on_each_pair's_order": {"agree": 1, "disagree": 3, "too_close_to_tell": 2}}, "PBE0-D3(BJ) against ωB97M-V": {"on_each_member's_sign": {"agree": 4, "disagree": 0}, "on_each_pair's_order": {"agree": 1, "disagree": 0, "too_close_to_tell": 5}, "mean_difference": 0.15, "mean_absolute_difference_as_percent_of_the_mean_size": 2.7, "mean_absolute_difference_in_changes_between_members_as_percent_of_their_mean_size": 75.9}, "r²SCAN-D4 against ωB97M-V": {"on_each_member's_sign": {"agree": 4, "disagree": 0}, "on_each_pair's_order": {"agree": 2, "disagree": 1, "too_close_to_tell": 3}, "mean_difference": -10.9, "mean_absolute_difference_as_percent_of_the_mean_size": 14.3, "mean_absolute_difference_in_changes_between_members_as_percent_of_their_mean_size": 144.4}, "LC-ωPBE-D3(BJ) against ωB97M-V": {"on_each_member's_sign": {"agree": 4, "disagree": 0}, "on_each_pair's_order": {"agree": 2, "disagree": 0, "too_close_to_tell": 4}, "mean_difference": 15.4, "mean_absolute_difference_as_percent_of_the_mean_size": 20.2, "mean_absolute_difference_in_changes_between_members_as_percent_of_their_mean_size": 91.2}, "ωB97M-V in C-PCM against ωB97M-V": {"on_each_member's_sign": {"agree": 4, "disagree": 0}, "on_each_pair's_order": {"agree": 3, "disagree": 0, "too_close_to_tell": 3}, "mean_difference": -22.0, "mean_absolute_difference_as_percent_of_the_mean_size": 28.8, "mean_absolute_difference_in_changes_between_members_as_percent_of_their_mean_size": 97.6}}}]}